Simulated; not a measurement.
{"series": "The size of O on a site of N in crystals with a gap, at the charge +1", "what_changes": "the host", "about": "These values are gathered from the members' own records, and the series may have further members that aren't given here. A pair of members is compared in the methods that have both. The methods disagree on it if two put it in opposite orders, each by more than any stated margin, and it's otherwise too close to tell if one is within that margin. Signs are counted likewise. A percentage is null where the mean size is within the margin. Agreement between methods doesn't show that they're right.", "quantities": [{"quantity": "the relaxation volume with the Fermi level tied to the conduction band's edge, in Å³", "methods_and_checks": ["Plane-wave PAW DFT, from supercells' stresses, with each method on its own lattice. Against measurements, and as a share of their mean size, HSE06 missed the volumes of 12 dopants in Si, Ge, GaAs and diamond by 20% on average, the pressure shifts of 16 levels in Si, Ge, GaAs and InP by 19%, and the traceless dipoles of 6 defects in Si and diamond by 26%, with every clear sign right. Most of those levels' shifts are largely the band's own. No other host was checked, and so no oxide or nitride."], "members": [{"member": "orthorhombic Si2N2O", "HSE06": 4.5, "DD-r²SCAN": 5.1, "r²SCAN": 5.3}, {"member": "wurtzite AlN", "HSE06": 6.2, "DD-r²SCAN": 6.1, "r²SCAN": 6.1}, {"member": "wurtzite GaN", "HSE06": 6.8, "DD-r²SCAN": 6.6, "r²SCAN": 6.6}, {"member": "zinc-blende BN", "HSE06": 1.0, "DD-r²SCAN": 1.0, "r²SCAN": 1.0}, {"member": "β-Si3N4", "HSE06": 1.1, "DD-r²SCAN": 1.0, "r²SCAN": 1.2}], "agreement": {"margin": 0.7, "all methods": {"on_each_member's_sign": {"agree": 5, "disagree": 0}, "on_each_pair's_order": {"agree": 8, "disagree": 0, "too_close_to_tell": 2}}, "DD-r²SCAN against HSE06": {"on_each_member's_sign": {"agree": 5, "disagree": 0}, "on_each_pair's_order": {"agree": 8, "disagree": 0, "too_close_to_tell": 2}, "mean_difference": 0.04, "mean_absolute_difference_as_percent_of_the_mean_size": 5.1, "mean_absolute_difference_in_changes_between_members_as_percent_of_their_mean_size": 10.2}, "r²SCAN against HSE06": {"on_each_member's_sign": {"agree": 5, "disagree": 0}, "on_each_pair's_order": {"agree": 8, "disagree": 0, "too_close_to_tell": 2}, "mean_difference": 0.12, "mean_absolute_difference_as_percent_of_the_mean_size": 6.1, "mean_absolute_difference_in_changes_between_members_as_percent_of_their_mean_size": 13.2}}}]}